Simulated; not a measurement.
{"material": "amorphous Si₉₄Y₆ oxynitride with 35% N", "family": "silicate, aluminate and oxynitride glasses", "design": {"Al": 0, "Mg": 0, "Sr": 0, "La": 0, "Y": 6, "Sc": 0, "Ta": 0, "Ti": 0, "nitrogen": 35}, "nominal_atomic_percent": {"Si": 35.12, "Y": 2.24, "O": 40.72, "N": 21.92}, "method": "One small cell of this glass, which a learned potential quenched from the melt. r²SCAN in the DFT code relaxed the atoms without spin, in a cell whose volume the potential had set, and HSE06 was run on the result. A gap lies between a cell's highest filled and lowest empty levels at Γ, so tail and defect states count. The formation energy is from the elements' crystals and O₂ and N₂ molecules, with no correction. The quench is many orders of magnitude faster than any real melt's, and the glass has no hydrogen or pores, so a deposited film may be denser or lighter. This composition may crystallise, unmix or lose nitrogen when it is really melted.", "check_against_measurements": "None of these values has been checked against measurements.", "atoms_in_the_cell": {"N": 18, "O": 32, "Si": 28, "Y": 2}, "shows_crystalline_order": false, "formation_energy_ev_per_atom": -2.17, "r2scan_gap_ev": 3.425, "hse06_gap_ev": 4.314, "relaxation": {"converged": true, "steps": 8, "energy_change_ev": -0.153, "largest_force_left_ev_per_angstrom": 0.034}, "structure_from_the_learned_potential": {"cubic_cell_side_angstrom": 10.11, "positions_angstrom": {"N": [[3.686, 1.435, 3.551], [9.344, 8.019, 1.424], [9.618, 5.123, 1.479], [5.905, 7.522, 5.776], [3.7, 0.947, 6.676], [7.801, 6.287, 3.407], [0.09, 10.051, 0.229], [3.893, 9.267, 4.484], [0.449, 6.352, 3.885], [8.732, 7.246, 6.053], [7.238, 6.094, 7.931], [8.706, 1.666, 5.026], [4.484, 8.708, 9.448], [6.979, 0.816, 2.707], [0.506, 2.881, 10.068], [2.118, 5.292, 1.99], [9.048, 1.171, 8.041], [8.648, 4.616, 5.125]], "O": [[4.241, 6.75, 1.57], [6.847, 3.591, 3.308], [0.004, 5.811, 8.196], [4.642, 5.671, 7.443], [9.062, 8.03, 8.698], [2.944, 4.067, 9.146], [6.107, 4.981, 5.404], [4.874, 3.225, 7.568], [0.892, 0.375, 6.279], [6.121, 1.093, 8.405], [1.639, 1.497, 8.511], [3.799, 6.558, 4.135], [8.186, 4.206, 9.508], [1.535, 9.709, 2.731], [5.546, 4.738, 9.677], [3.886, 9.346, 1.713], [3.511, 7.738, 6.635], [7.368, 9.358, 7.092], [7.759, 9.263, 4.569], [8.207, 2.636, 1.285], [4.229, 4.227, 2.962], [3.018, 6.802, 9.178], [5.394, 2.438, 1.506], [2.813, 2.484, 1.29], [3.874, 1.64, 9.362], [0.341, 2.875, 6.214], [7.568, 9.745, 9.77], [2.179, 9.153, 8.117], [7.385, 6.375, 0.625], [0.423, 3.543, 3.534], [5.983, 1.038, 5.244], [1.902, 7.985, 0.841]], "Si": [[7.373, 0.716, 4.322], [6.034, 6.031, 6.658], [9.147, 6.255, 4.688], [0.127, 1.35, 9.34], [3.566, 5.735, 2.702], [2.45, 2.584, 9.808], [7.561, 0.326, 8.228], [0.759, 8.983, 1.469], [8.888, 6.704, 7.702], [3.444, 8.093, 8.222], [7.209, 4.848, 4.227], [7.049, 5.365, 9.481], [9.2, 3.696, 0.573], [9.725, 1.406, 6.412], [0.719, 5.075, 2.853], [6.917, 2.388, 2.233], [7.408, 8.341, 5.823], [9.584, 3.251, 4.854], [2.16, 0.404, 7.286], [3.98, 2.723, 2.406], [4.449, 4.483, 8.505], [4.266, 7.732, 5.181], [4.39, 0.738, 5.036], [4.659, 1.683, 7.913], [3.145, 9.916, 3.075], [8.519, 6.484, 1.835], [8.955, 8.86, 10.067], [3.595, 7.905, 0.601]], "Y": [[1.32, 5.719, 9.928], [5.503, 0.249, 0.552]]}}, "structure_relaxed_by_dft": {"cubic_cell_side_angstrom": 10.11, "positions_angstrom": {"N": [[3.701, 1.441, 3.536], [9.356, 8.003, 1.416], [9.599, 5.092, 1.508], [5.888, 7.522, 5.772], [3.701, 0.947, 6.681], [7.806, 6.317, 3.429], [0.091, 10.033, 0.231], [3.894, 9.279, 4.483], [0.467, 6.384, 3.858], [8.724, 7.264, 6.045], [7.236, 6.088, 7.926], [8.702, 1.671, 5.037], [4.493, 8.693, 9.457], [6.924, 0.846, 2.727], [0.496, 2.865, 10.068], [2.1, 5.29, 1.965], [9.05, 1.152, 8.051], [8.674, 4.633, 5.118]], "O": [[4.237, 6.753, 1.569], [6.89, 3.638, 3.251], [10.097, 5.807, 8.178], [4.639, 5.648, 7.409], [9.056, 8.027, 8.697], [2.95, 4.046, 9.126], [6.12, 4.968, 5.4], [4.924, 3.208, 7.592], [0.895, 0.373, 6.306], [6.125, 1.073, 8.42], [1.636, 1.483, 8.545], [3.766, 6.573, 4.128], [8.166, 4.195, 9.526], [1.534, 9.71, 2.736], [5.54, 4.77, 9.669], [3.894, 9.35, 1.724], [3.498, 7.757, 6.631], [7.343, 9.368, 7.073], [7.714, 9.267, 4.551], [8.219, 2.578, 1.266], [4.227, 4.238, 2.944], [3.013, 6.788, 9.159], [5.388, 2.453, 1.477], [2.8, 2.476, 1.275], [3.871, 1.624, 9.354], [0.343, 2.88, 6.245], [7.572, 9.742, 9.775], [2.201, 9.154, 8.149], [7.401, 6.386, 0.628], [0.464, 3.549, 3.587], [5.968, 1.042, 5.265], [1.913, 7.994, 0.838]], "Si": [[7.365, 0.726, 4.326], [6.04, 6.025, 6.646], [9.171, 6.278, 4.672], [0.112, 1.332, 9.357], [3.537, 5.744, 2.693], [2.433, 2.578, 9.795], [7.564, 0.298, 8.229], [0.761, 8.966, 1.489], [8.882, 6.707, 7.683], [3.445, 8.067, 8.227], [7.237, 4.866, 4.226], [7.056, 5.379, 9.484], [9.188, 3.694, 0.587], [9.732, 1.42, 6.415], [0.716, 5.069, 2.866], [6.914, 2.409, 2.22], [7.397, 8.334, 5.803], [9.604, 3.267, 4.877], [2.167, 0.389, 7.299], [3.977, 2.738, 2.385], [4.462, 4.478, 8.494], [4.251, 7.737, 5.177], [4.386, 0.744, 5.03], [4.674, 1.67, 7.915], [3.141, 9.929, 3.074], [8.529, 6.468, 1.86], [8.959, 8.841, 10.068], [3.603, 7.926, 0.622]], "Y": [[1.314, 5.727, 9.911], [5.507, 0.241, 0.567]]}}, "run_times": ["a learned potential's quench at 7 K/ps in LAMMPS, 4 melts to a run, 4 runs (396 to 399 atoms): 4,353 to 4,503 s each on 4 vCPUs (AMD EPYC).", "a learned potential's quench of 6 small cells in LAMMPS (83 atoms): 278 s on 4 vCPUs (AMD EPYC).", "r²SCAN relaxation, 6 runs (78 to 83 atoms): 14 to 108 s each on 16 vCPUs (AMD EPYC, Intel Xeon).", "r²SCAN single point, 6 runs (78 to 83 atoms): 6 to 10 s each on 16 vCPUs (AMD EPYC, Intel Xeon).", "HSE06 single point, 6 runs (78 to 83 atoms): 11 to 33 s each on 16 vCPUs (AMD EPYC, Intel Xeon)."]}